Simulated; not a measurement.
{"material": "P6₃/mmc NiSb(10-11) on P6₃/mmc WS₂(0001)", "family": "metals on semiconductors and insulators", "design": {"substrate": "WS2", "film": "NiSb", "fit": 1}, "method": "One abrupt interface between two stoichiometric slabs in vacuum, at 0 K, with the film strained to the substrate. Each crystal was relaxed beforehand in r²SCAN+rVV10 in VASP. The learned potential PET-MAD ranked its faces and endings, and with D3 chose the arrangement, and but for a ferromagnet set the film's thinning and inner displacements and each slab's far face, which DFT holds as they are. r²SCAN+rVV10 in our DFT code (PAW, 480 eV, dipole correction) relaxed up to 6 Å on each side of the interface, and the same atoms of each slab alone, for up to three pairs of endings. The values are those of the pair with the highest work of separation less what its two cuts cost in the potential. Band edges are those of the unstrained bulk crystals in HSE06, plus any spin–orbit shift from r²SCAN in VASP, lined up by the atoms' potentials in each slab's middle, and followed to the interface along any field there.", "check_against_measurements": {"summary": "The barriers were compared with published measurements on 249 pairs, whatever face was measured and with a pair's two barriers related by its measured gap, and were 0.45 eV off for electrons and 0.53 for holes (root mean square), with the largest misses on wide gaps. Their differences between two substrates under one metal beat predicting none, though for electrons only narrowly without the gaps of over 5 eV, but those between two metals on one substrate didn't: they were 0.44 eV off against 0.38, though 70% of those measured at 0.2 eV or more had the right sign. The works were compared with those of 62 pairs, mostly from liquid drops on ceramics or glass and then raised by 28% (the median by which the solid metals' calculated surface energies exceed their liquids' measured surface tensions), and were 0.76 J/m² too high on average, most of all on nitrides, SiC and diamond, and their differences were worse than predicting none (1.04 against 0.54 J/m²). The dipole is unchecked. Where two metals' barriers were calculated to differ by 0.65 eV or more, the measured difference was typically a third of that, so a ranking of metals is the calculation's, and may not hold in real contacts. The 25 electron barriers that were calculated at 0.6 eV or less, with 1.5 eV or more for holes, were 0.5 eV too low on average. About a fifth of the library was added after this comparison: most of its magnets, ordered alloys and semimetals, every crystal of over 24 atoms, and those with Pr, Nd or a noble gas. Eleven electron barriers with those metals, seven of them Cr's, were then 0.77 eV off, or 0.43 without Cr on BN, which was 2.2 eV too low. Three more were stopped unfinished.", "properties": {"electron barrier": {"bar": "missed, with an error in a change of substrate of 0.63 eV, against a bar of 0.40 and 1.31 for predicting no change", "least_change_taken_as_resolved": "0.65 eV"}, "hole barrier": {"bar": "missed, with an error in a change of substrate of 0.80 eV, against a bar of 0.40 and 1.71 for predicting no change", "least_change_taken_as_resolved": "0.8 eV"}}, "failed": {"a barrier's change between two metals on one substrate": "an error of 0.44 eV, against a bar of 0.40 and 0.38 for predicting no change", "work of separation": "an error in a change of 1.04 J/m², against a bar of 0.45 and 0.54 for predicting no change"}}, "known_limit": "Against measurements of liquid metals on crystals with a gap, this method's works of separation did worse than predicting no change. They are those of ideal, clean faces, and can be many times the measured ones, above all on diamond, SiC and nitrides. Where a line on other endings gives only their values, their warnings weren't printed. Such an ending may have a field, charge in its bands, next to no gap or rearranged atoms, as about half of those in a test of junctions did.", "warnings": ["Nothing tests whether the two crystals would react, or whether this interface could be grown. Other faces, endings or oxygen contents can give very different values."], "substrate": {"formula": "WS2", "space_group": "P6_3/mmc", "lattice_lengths_A": [3.167, 3.167, 12.419], "face": "(0001)", "cells_in_the_ending": 1, "outer_planes_before_relaxing": "S, W at 1.6 Å", "hse06_gap_eV": 1.5, "spin_orbit_coupling_included": true, "bare_ionisation_energy_eV": 5.46, "bare_electron_affinity_eV": 3.95}, "film": {"formula": "NiSb", "space_group": "P6_3/mmc", "lattice_lengths_A": [3.915, 3.915, 5.102], "face": "(10-11)", "cells_in_the_ending": 1, "outer_planes_before_relaxing": "Ni, NiSb at 1.3 Å, Sb at 1.6 Å, Ni at 2.8 Å", "bare_work_function_eV": 4.43}, "fit": "3 cells of NiSb(10-11) on 8 of WS₂(0001), with [11-2-3] along [11-20], in 69.5 Å² and 156 atoms; the film is strained by −0.1% and −3.3% in the plane and +1.8% along its normal", "values": {"electron_barrier_eV": 0.71, "hole_barrier_eV": 0.79, "work_of_separation_J_per_m2": 0.94, "shortest_distance_across_A": 2.13, "interface_dipole_eV": -0.23}, "standard_errors": {}, "definitions": {"electron_barrier_eV": "The substrate's conduction edge less the Fermi level.", "hole_barrier_eV": "The Fermi level less the substrate's valence edge.", "work_of_separation_J_per_m2": "The energy to part the interface into two relaxed slabs, with the film still strained.", "shortest_distance_across_A": "The shortest distance between an atom of the substrate and one of the film.", "interface_dipole_eV": "How far joining raises the film's levels against the substrate's, from where a common vacuum level puts them."}, "search": ["the learned potential PET-MAD, with D3's dispersion, relaxed 32 placings of 2 pairs of endings, and has a work of separation of 1.23 J/m² for this one", "WS₂ ends, before relaxing and in one cell of its face, in S, W at 1.6 Å", "NiSb ends, before relaxing and in one cell of its face, in Ni, NiSb at 1.3 Å, Sb at 1.6 Å, Ni at 2.8 Å"], "other_endings": ["in the same DFT with NiSb ending in NiSb, Sb at 0.5 Å, Ni at 1.6 Å, NiSb at 2.9 Å, which ranks 0.57 J/m² behind: electron barrier 0.80 eV, hole barrier 0.71 eV, dipole −0.04 eV and work of separation 0.37 J/m²"], "bonding": "shortest distance across 2.13 Å (Ni–S, the film's atom first); contacts within 1.17 times their covalent radii and 0.7 Å of both atoms' shortest: Ni–S 5.8 per nm² at 2.13–2.59 Å", "structure": {"cell_A": [[-6.335, 0.0, 0.0], [3.167, -10.972, 0.0], [0.0, 0.0, 50.4]], "symbols": "S W S S W S S W S S W S S W S S W S S W S S W S S W S S W S S W S S W S S W S S W S S W S S W S S W S S W S S W S S W S S W S S W S S W S S W S S W S S W S S W S S W S S W S S W S S W S S W S Sb Ni Sb Ni Sb Ni Sb Ni Sb Ni Sb Ni Sb Ni Sb Ni Sb Ni Sb Ni Sb Ni Sb Ni Sb Ni Sb Ni Sb Ni Sb Ni Sb Ni Sb Ni Sb Ni Sb Ni Sb Ni Sb Ni Sb Ni Sb Ni Sb Ni Sb Ni Sb Ni Sb Ni Sb Ni Sb Ni", "substrate_atoms": 96, "positions_from_the_learned_potential_A": [[0.0, -7.32, 6.8], [-1.58, -6.4, 8.36], [0.0, -7.31, 9.92], [-1.58, -6.4, 12.97], [0.0, -7.31, 14.54], [-1.58, -6.4, 16.1], [0.0, -7.31, 19.18], [-1.58, -6.4, 20.75], [0.0, -7.31, 22.31], [-1.58, -6.4, 25.37], [0.0, -7.31, 26.91], [-1.59, -6.44, 28.51], [-1.58, -4.57, 6.8], [-3.17, -3.66, 8.36], [-1.58, -4.57, 9.92], [-3.17, -3.66, 12.97], [-1.58, -4.57, 14.54], [-3.17, -3.66, 16.1], [-1.58, -4.57, 19.18], [-3.17, -3.66, 20.75], [-1.58, -4.57, 22.31], [-3.15, -3.65, 25.37], [-1.57, -4.58, 26.95], [-3.15, -3.66, 28.49], [-3.17, -1.83, 6.8], [-4.75, -0.92, 8.36], [-3.17, -1.83, 9.92], [-4.75, -0.91, 12.97], [-3.17, -1.83, 14.54], [-4.75, -0.91, 16.1], [-3.17, -1.83, 19.18], [-4.75, -0.91, 20.75], [-3.17, -1.83, 22.31], [-4.76, -0.92, 25.39], [-3.16, -1.82, 26.95], [-4.76, -0.89, 28.51], [-3.17, -7.32, 6.8], [1.58, -6.4, 8.36], [-3.17, -7.31, 9.92], [1.58, -6.4, 12.97], [-3.17, -7.31, 14.54], [1.58, -6.4, 16.1], [-3.17, -7.31, 19.18], [1.58, -6.4, 20.75], [-3.17, -7.31, 22.31], [1.59, -6.4, 25.35], [-3.17, -7.33, 26.92], [1.6, -6.4, 28.47], [-4.75, -4.57, 6.8], [-0.0, -3.66, 8.36], [-4.75, -4.57, 9.92], [0.0, -3.66, 12.97], [-4.75, -4.57, 14.54], [0.0, -3.66, 16.1], [-4.75, -4.57, 19.18], [0.0, -3.66, 20.75], [-4.75, -4.57, 22.31], [0.01, -3.65, 25.39], [-4.73, -4.57, 26.92], [0.03, -3.69, 28.52], [0.0, -1.83, 6.8], [-1.58, -0.92, 8.36], [0.0, -1.83, 9.92], [-1.58, -0.91, 12.97], [0.0, -1.83, 14.54], [-1.58, -0.91, 16.1], [0.0, -1.83, 19.18], [-1.58, -0.91, 20.75], [0.0, -1.83, 22.31], [-1.58, -0.91, 25.39], [-0.0, -1.83, 26.96], [-1.58, -0.91, 28.51], [1.58, -10.06, 6.8], [-0.0, -9.14, 8.36], [1.58, -10.06, 9.92], [0.0, -9.14, 12.97], [1.58, -10.06, 14.54], [0.0, -9.14, 16.1], [1.58, -10.06, 19.18], [0.0, -9.14, 20.75], [1.58, -10.06, 22.31], [-0.01, -9.15, 25.37], [1.57, -10.05, 26.95], [-0.05, -9.11, 28.51], [-1.58, -10.06, 6.8], [-3.17, -9.14, 8.36], [-1.58, -10.06, 9.92], [-3.17, -9.14, 12.97], [-1.58, -10.06, 14.54], [-3.17, -9.14, 16.1], [-1.58, -10.06, 19.18], [-3.17, -9.14, 20.75], [-1.58, -10.06, 22.31], [-3.18, -9.16, 25.36], [-1.6, -10.04, 26.93], [-3.19, -9.13, 28.49], [-4.11, -0.78, 43.6], [0.1, -2.14, 43.08], [-1.98, -3.51, 43.08], [-4.14, -2.78, 41.85], [0.0, -2.08, 40.64], [-2.13, -3.41, 40.43], [-3.23, -1.08, 40.19], [-0.12, -4.04, 38.97], [-2.3, -3.34, 37.82], [-3.39, -1.01, 37.56], [-5.53, -2.34, 37.3], [-1.37, -1.64, 36.12], [-3.54, -0.93, 34.93], [0.65, -2.27, 34.71], [-1.51, -3.61, 34.48], [-3.69, -2.9, 33.28], [0.44, -2.18, 32.15], [-1.69, -3.55, 31.97], [-2.66, -1.24, 31.56], [0.35, -4.09, 30.63], [0.11, -8.1, 43.6], [-2.01, -9.46, 43.08], [2.24, -10.83, 43.08], [0.08, -10.09, 41.85], [-2.11, -9.39, 40.64], [2.1, -10.73, 40.43], [0.99, -8.39, 40.19], [-5.4, -0.38, 38.97], [1.92, -10.65, 37.82], [0.84, -8.32, 37.56], [-1.31, -9.65, 37.3], [-3.48, -8.96, 36.12], [0.68, -8.26, 34.95], [-1.47, -9.58, 34.67], [2.72, -10.91, 34.47], [0.55, -10.19, 33.26], [-1.61, -9.49, 32.01], [2.57, -10.83, 31.94], [1.54, -8.51, 31.55], [-4.85, -0.58, 30.64], [1.17, -4.44, 43.6], [-0.95, -5.8, 43.08], [-3.04, -7.17, 43.08], [1.14, -6.43, 41.85], [-1.05, -5.73, 40.64], [-3.18, -7.07, 40.43], [-4.29, -4.73, 40.19], [-1.18, -7.7, 38.97], [-3.35, -6.99, 37.82], [-4.44, -4.67, 37.56], [-0.25, -6.0, 37.3], [-2.43, -5.3, 36.12], [-4.6, -4.61, 34.94], [-0.42, -5.94, 34.67], [-2.56, -7.26, 34.46], [1.61, -6.57, 33.28], [-0.54, -5.89, 32.03], [-2.69, -7.18, 31.92], [-3.78, -4.88, 31.51], [-0.61, -7.83, 30.38]], "relaxed_positions_A": [[0.0, -7.32, 6.8], [-1.58, -6.4, 8.36], [0.0, -7.31, 9.92], [-1.58, -6.4, 12.97], [0.0, -7.31, 14.54], [-1.58, -6.4, 16.1], [0.0, -7.31, 19.18], [-1.58, -6.4, 20.75], [0.0, -7.31, 22.31], [-1.58, -6.38, 25.37], [0.02, -7.28, 26.92], [-1.57, -6.41, 28.52], [-1.58, -4.57, 6.8], [-3.17, -3.66, 8.36], [-1.58, -4.57, 9.92], [-3.17, -3.66, 12.97], [-1.58, -4.57, 14.54], [-3.17, -3.66, 16.1], [-1.58, -4.57, 19.18], [-3.17, -3.66, 20.75], [-1.58, -4.57, 22.31], [-3.14, -3.63, 25.38], [-1.57, -4.56, 26.95], [-3.15, -3.64, 28.5], [-3.17, -1.83, 6.8], [-4.75, -0.92, 8.36], [-3.17, -1.83, 9.92], [-4.75, -0.91, 12.97], [-3.17, -1.83, 14.54], [-4.75, -0.91, 16.1], [-3.17, -1.83, 19.18], [-4.75, -0.91, 20.75], [-3.17, -1.83, 22.31], [-4.75, -0.9, 25.39], [-3.16, -1.8, 26.95], [-4.75, -0.87, 28.53], [-3.17, -7.32, 6.8], [1.58, -6.4, 8.36], [-3.17, -7.31, 9.92], [1.58, -6.4, 12.97], [-3.17, -7.31, 14.54], [1.58, -6.4, 16.1], [-3.17, -7.31, 19.18], [1.58, -6.4, 20.75], [-3.17, -7.31, 22.31], [1.6, -6.38, 25.35], [-3.16, -7.3, 26.93], [1.6, -6.38, 28.48], [-4.75, -4.57, 6.8], [-0.0, -3.66, 8.36], [-4.75, -4.57, 9.92], [0.0, -3.66, 12.97], [-4.75, -4.57, 14.54], [0.0, -3.66, 16.1], [-4.75, -4.57, 19.18], [0.0, -3.66, 20.75], [-4.75, -4.57, 22.31], [0.01, -3.64, 25.39], [-4.72, -4.56, 26.92], [0.04, -3.67, 28.54], [0.0, -1.83, 6.8], [-1.58, -0.92, 8.36], [0.0, -1.83, 9.92], [-1.58, -0.91, 12.97], [0.0, -1.83, 14.54], [-1.58, -0.91, 16.1], [0.0, -1.83, 19.18], [-1.58, -0.91, 20.75], [0.0, -1.83, 22.31], [-1.58, -0.89, 25.39], [0.01, -1.81, 26.96], [-1.57, -0.89, 28.51], [1.58, -10.06, 6.8], [-0.0, -9.14, 8.36], [1.58, -10.06, 9.92], [0.0, -9.14, 12.97], [1.58, -10.06, 14.54], [0.0, -9.14, 16.1], [1.58, -10.06, 19.18], [0.0, -9.14, 20.75], [1.58, -10.06, 22.31], [0.0, -9.13, 25.37], [1.57, -10.03, 26.96], [-0.05, -9.08, 28.52], [-1.58, -10.06, 6.8], [-3.17, -9.14, 8.36], [-1.58, -10.06, 9.92], [-3.17, -9.14, 12.97], [-1.58, -10.06, 14.54], [-3.17, -9.14, 16.1], [-1.58, -10.06, 19.18], [-3.17, -9.14, 20.75], [-1.58, -10.06, 22.31], [-3.18, -9.13, 25.37], [-1.59, -10.03, 26.93], [-3.16, -9.12, 28.5], [-4.15, -0.81, 43.66], [0.07, -2.17, 43.14], [-2.02, -3.54, 43.14], [-4.18, -2.8, 41.91], [-0.03, -2.1, 40.69], [-2.16, -3.44, 40.49], [-3.27, -1.1, 40.25], [-0.16, -4.07, 39.03], [-2.33, -3.36, 37.88], [-3.42, -1.04, 37.62], [-5.57, -2.37, 37.36], [-1.41, -1.67, 36.18], [-3.57, -0.95, 34.97], [0.61, -2.29, 34.76], [-1.53, -3.63, 34.53], [-3.7, -2.93, 33.33], [0.43, -2.2, 32.17], [-1.67, -3.6, 32.04], [-2.67, -1.27, 31.64], [0.34, -4.09, 30.62], [0.08, -8.12, 43.66], [-2.04, -9.48, 43.14], [2.2, -10.85, 43.14], [0.04, -10.12, 41.91], [-2.14, -9.42, 40.69], [2.06, -10.75, 40.49], [0.96, -8.42, 40.25], [-5.43, -0.41, 39.03], [1.89, -10.68, 37.88], [0.8, -8.35, 37.62], [-1.34, -9.68, 37.36], [-3.52, -8.99, 36.18], [0.64, -8.27, 34.99], [-1.5, -9.61, 34.71], [2.69, -10.93, 34.52], [0.53, -10.21, 33.3], [-1.62, -9.52, 32.05], [2.58, -10.86, 32.01], [1.55, -8.54, 31.6], [-4.84, -0.6, 30.65], [1.13, -4.47, 43.66], [-0.99, -5.83, 43.14], [-3.07, -7.2, 43.14], [1.1, -6.46, 41.91], [-1.09, -5.76, 40.69], [-3.22, -7.1, 40.49], [-4.32, -4.76, 40.25], [-1.21, -7.72, 39.03], [-3.39, -7.02, 37.88], [-4.48, -4.69, 37.62], [-0.29, -6.02, 37.36], [-2.46, -5.33, 36.18], [-4.64, -4.63, 34.98], [-0.46, -5.95, 34.71], [-2.58, -7.29, 34.52], [1.6, -6.59, 33.34], [-0.53, -5.91, 32.04], [-2.67, -7.21, 32.01], [-3.79, -4.91, 31.59], [-0.63, -7.88, 30.44]], "largest_force_eV_per_A": 0.02}, "run_times": ["structure search with the learned potential PET-MAD and D3 (156 atoms): 287 s on 16 vCPUs (AMD EPYC).", "r²SCAN+rVV10 potentials and edges of a bulk crystal in our DFT code (6 atoms): 7 s on 16 vCPUs (AMD EPYC).", "HSE06 band edges of a bulk crystal in our DFT code (6 atoms): 10 s on 16 vCPUs (AMD EPYC).", "r²SCAN+rVV10 relaxation of a slab in our DFT code, 5 runs (60 to 156 atoms): 53 to 1,562 s each on 16 vCPUs (AMD EPYC, Intel Xeon).", "r²SCAN+rVV10 single point of a slab in our DFT code, 2 runs (156 atoms): 306 to 468 s each on 60 vCPUs (AMD EPYC, Intel Xeon).", "r²SCAN+rVV10 single point of a slab in our DFT code, 3 runs (60 to 96 atoms): 83 to 206 s each on 16 vCPUs (AMD EPYC, Intel Xeon)."]}